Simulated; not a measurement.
{"formula": "Ge2OF5", "space_group": "C2/m", "property": "Bader charges", "method": {"name": "r²SCAN, with Bader's analysis of the density", "program": "our DFT code", "known_error": "In our tests on over 100 crystals, our DFT code's and VASP's mean charges of an element differed by 0.01 e in the median, and by about 0.3 e at most, in perchlorates, where our DFT code's match a calculation with all the electrons."}, "notes": ["Sites are numbered by element in the order of the structure's list, and are given only where an element's atoms differ by 0.05 e or more.", "A Bader charge is not an oxidation state: in a salt it's usually smaller, and in an alloy it also counts how the atoms share the space.", "Our own script averages the atoms' charges, and gives any maximum of the density on a bond between two like atoms of a non-metal or metalloid to those atoms.", "The remaining notes are on the crystal's structure and ground state.", "The gap of a halide in r²SCAN is typically 25 to 35% too narrow, by our tests."], "structure": {"cell": {"a": 8.509, "b": 6.208, "c": 7.698, "beta": 116.32}, "sites": [["Ge", "2a", 0, 0, 0], ["Ge", "2c", 0, 0, 0.5], ["Ge", "4i", 0.4726, 0, 0.1728], ["O", "4g", 0, 0.3064, 0], ["F", "4i", 0.1076, 0, 0.2548], ["F", "4i", 0.2173, 0, 0.9933], ["F", "4i", 0.3032, 0, 0.6531], ["F", "8j", 0.0838, 0.2977, 0.7024]], "relaxed_in": "r²SCAN", "starting_structure": "a guess, made by putting other elements into another crystal's structure, and relaxing or resizing it with learned potentials"}, "values": {"mean_charges_e": {"Ge": 2.47, "O": -1.26, "F": -0.74}, "charges_of_unlike_sites_e": {"Ge1": 2.74, "Ge2": 1.69, "Ge3": 2.73}, "mean_basin_volumes_Å3": {"Ge": 7.7, "O": 11.7, "F": 12.8}}, "ground_state": {"method": "r²SCAN", "program": "our DFT code", "energy_above_hull_meV_per_atom": 0, "magnetic_order": "none"}, "run_times": {"this_property": ["Our DFT code, r²SCAN single point with Bader charges (16 atoms, 245 k-points): 12 s on 16 vCPUs (AMD EPYC)."]}}